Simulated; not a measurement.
{"property": "nucleation of a metal on a surface: a small cluster, flat against heaped", "metal": "Mn", "atoms": 5, "substrate": "bare AlN(10-10)", "series": ["Mn clusters on bare AlN(10-10), by the number of atoms", "Clusters of 5 atoms on bare AlN(10-10), by the metal", "Clusters of 5 Mn atoms, by the substrate"], "slab": "The slab was cut from the bulk crystal, with 4 bilayers and a bare, relaxed back. The lowest 2 are held. Its cell has 96 atoms.", "method": "Plane-wave PAW DFT, with a dipole correction, a 2×2 k-mesh and 0.03 eV of Gaussian smearing, from which the energies are extrapolated to none. r²SCAN+rVV10 (cutoff 510 eV) chose the structures. PBEsol (510 eV) and rev-vdW-DF2 (510 eV) relaxed those again wherever they give a value, with no wider search. All are on r²SCAN+rVV10's lattice. In the DFT code each final energy had a search for lower electronic states with collinear spins, which doesn't try every magnetic order. There is no spin–orbit, zero-point or thermal term, and no vibrations were calculated. The free atom is in each method's lowest state, which needn't be the real atom's.", "search": "The learned potentials PET-MAD-S v1.6.0 and PET-OMat-S v1.0.0 (with D3) and a third one relaxed 470 random, grown and altered starts, and any that split or came within 4.3 Å of its periodic image was dropped. r²SCAN+rVV10 at 450 eV on a 1×1 k-mesh shifted off Γ began to relax 22 of their low structures, and went on with 7, of which 3 had the full settings. A potential also chose some of the relaxations' steps, but every structure here ends on DFT's own forces (at most 0.06 eV/Å, or 0.08 in the other relaxed methods).", "definitions": "A cluster is heaped if an atom sits on top of others, or stands over 1.2 Å above one and clearly further from the slab, so an upright one counts. Any other is called flat, and can be tilted, puckered or even three-dimensional. Either may be a saddle. One under which a bond of the slab has parted counts apart, as reacted. Reactions, alloying and defects weren't searched for. But for their difference, the energies are of the lower of flat and heaped, and a positive binding is a gain.", "known_errors": "This method missed our own marks against measurements. In r²SCAN+rVV10, dimers' binding on metals had a median error of 47% (0.09 eV; always guessing the measured median gives 34%), too strong in 6 of 14, with the right sign in 10 of 11 changes over 0.1 eV. Lone atoms' binding, nearly all on metals, had a median error of 26% (0.53 eV; always guessing the measured median gives 15%), too strong in 21 of 26, with the right sign in 48 of 62 changes over 0.1 eV. Whether the flat cluster of six is the lower gave the observed wetting in 50 of 59 pairs, and wrongly said 'wets' in 9 and 'does not wet' in 0, while guessing that metals alone are wetted gets 50. No nitride, silica or passivated face was among these. A search of twice the effort from another seed, on 25 random pairs of this sort, ended over 0.1 eV lower for 8 of 129 structures and as much higher for 1 (by at most 1.2 eV, or 11% of that one's binding against free atoms). It found 6 forms that the first hadn't, and missed 3. With a denser mesh (and a metal one layer thicker) or a wider sheet, the binding per atom of 12 clusters of four against free atoms moved by at most 0.09 eV (2%). Heaped less flat moved by at most 0.11 eV (10% of its mean size), but for one case whose new search missed the lowest heap, by 2.0 eV.", "energies_eV": {"heaped less flat, for the whole cluster (positive if flat is lower)": {"r²SCAN+rVV10": 1.41, "PBEsol": 0.67, "rev-vdW-DF2": 0.78}, "binding per atom, against lone adatoms": {"r²SCAN+rVV10": 0.5, "PBEsol": 0.76, "rev-vdW-DF2": 0.6}, "binding of the last atom, against a lone adatom": {"r²SCAN+rVV10": 1.17, "PBEsol": 1.4, "rev-vdW-DF2": 1.25}, "binding per atom, against free atoms": {"r²SCAN+rVV10": 2.77, "PBEsol": 3.11, "rev-vdW-DF2": 2.7}, "binding against two clusters, of 3 and 2 atoms": {"r²SCAN+rVV10": 1.44, "PBEsol": 1.47, "rev-vdW-DF2": 1.44}}, "agreement_on_the_sign": {"heaped less flat, for the whole cluster (positive if flat is lower)": "all 3 methods agree", "binding per atom, against lone adatoms": "all 3 methods agree"}, "structures_in_r²SCAN+rVV10": {"surface_cell_ang": [[10.56, 0.0], [-4.69, 8.77]], "flat": {"shape": "planar", "raised_atoms": 0, "distances_between_neighbours_ang": [2.61, 2.62, 2.72, 2.75, 2.83, 3.17], "each_atom's_nearest_in_the_slab_ang": ["N 2.04", "N 1.97", "N 1.96", "Al 2.79, Al 2.92", "N 1.97"], "heights_over_the_clean_slab's_highest_atom_but_H_ang": [1.83, 1.83, 1.82, 2.49, 1.84], "largest_move_of_a_slab_atom_but_H_ang": 0.37, "bader_charge_e": 1.51, "atoms'_Hirshfeld_moments_muB": [4.7, -4.3, 4.5, 4.5, -4.5], "moment_of_the_cell_muB": 5.0, "highest_filled_and_lowest_empty_level_on_the_mesh_from_the_vacuum_eV": [-4.1, -3.36], "binding_within_the_cluster_lifted_off_and_frozen_eV": 3.91, "binding_of_that_frozen_cluster_to_the_slab_eV": 9.94, "distance_to_its_periodic_image_ang": 4.9, "atoms_from_its_middle_ang": ["Mn -2.43 1.70 -0.13", "Mn 0.01 2.64 -0.13", "Mn -0.03 -2.76 -0.14", "Mn 0.16 -0.02 0.52", "Mn 2.30 -1.56 -0.12"], "nearest_slab_atoms_ang": ["N 0.20 -3.56 -1.92", "N 2.93 -2.11 -1.91", "N 0.57 2.33 -2.00", "N -2.15 0.86 -1.97", "Al -3.58 3.54 -1.83", "Al 1.43 0.66 -1.86", "Al -1.25 -0.77 -1.93", "Al 1.28 -2.30 -2.82", "Al -1.08 2.12 -2.85", "Al -0.88 5.00 -1.90", "Al -1.47 -3.77 -2.75", "Al -3.83 0.64 -2.76", "Al 4.03 -0.82 -2.74", "Al 1.69 3.58 -2.77"]}, "heaped": {"shape": "three-dimensional", "raised_atoms": 1, "distances_between_neighbours_ang": [2.51, 2.6, 2.63, 2.64, 2.65, 2.8, 3.07], "each_atom's_nearest_in_the_slab_ang": ["N 1.94", "Al 2.75, Al 2.92", "N 2.10, N 2.12", "N 1.95", "N 4.54"], "heights_over_the_clean_slab's_highest_atom_but_H_ang": [1.83, 2.5, 1.54, 1.84, 4.25], "largest_move_of_a_slab_atom_but_H_ang": 0.34, "bader_charge_e": 1.32, "atoms'_Hirshfeld_moments_muB": [4.2, 4.4, -4.3, -4.3, -4.7], "moment_of_the_cell_muB": -5.0, "highest_filled_and_lowest_empty_level_on_the_mesh_from_the_vacuum_eV": [-3.81, -3.36], "binding_within_the_cluster_lifted_off_and_frozen_eV": 4.65, "binding_of_that_frozen_cluster_to_the_slab_eV": 7.79, "distance_to_its_periodic_image_ang": 5.4, "atoms_from_its_middle_ang": ["Mn -0.41 -1.94 -0.56", "Mn -0.14 0.77 0.11", "Mn -1.43 2.86 -0.85", "Mn 1.92 -0.68 -0.55", "Mn 0.05 -1.02 1.86"], "nearest_slab_atoms_ang": ["N -0.32 -2.47 -2.42", "N 2.41 -1.02 -2.41", "N -2.60 1.98 -2.36", "N -0.04 3.37 -2.36", "Al -1.59 3.19 -3.38", "Al 0.86 1.71 -2.28", "Al -1.72 0.32 -2.31", "Al 0.60 -4.08 -2.38", "Al 3.23 -2.69 -2.37", "Al 0.75 -1.18 -3.29", "Al -2.02 -2.68 -3.19", "Al 3.51 0.28 -3.18", "N -2.49 4.85 -3.32"]}}, "lone_adatom": {"binding_against_the_free_atom_eV": {"r²SCAN+rVV10": 2.27, "PBEsol": 2.35, "rev-vdW-DF2": 2.1}, "in_r²SCAN+rVV10": {"each_atom's_nearest_in_the_slab_ang": ["N 2.04"], "heights_over_the_clean_slab's_highest_atom_but_H_ang": [1.79], "largest_move_of_a_slab_atom_but_H_ang": 0.29, "bader_charge_e": 0.18, "atoms'_Hirshfeld_moments_muB": [5.0], "moment_of_the_cell_muB": 5.0, "highest_filled_and_lowest_empty_level_on_the_mesh_from_the_vacuum_eV": [-4.53, -2.7]}}, "free_atom's_unpaired_electrons": {"r²SCAN+rVV10": 5.0, "PBEsol": 5.0, "rev-vdW-DF2": 5.0, "HSE06+D3(BJ)": 5.0}, "clean_slab_in_r²SCAN+rVV10": {"band_edges_from_the_vacuum_on_a_2x2_mesh_through_Gamma_eV": [-5.83, -2.68]}, "other_runs": "Those of the lone adatom, the clean slab and the other references are in this pair's record of two atoms, and each smaller cluster's in its own.", "run_times": ["relaxations with a learned potential, and not DFT, 5 runs (101 atoms): 1 to 26 s each on one shared H100.", "search for a cluster's structures on the learned potential PET-MAD-S v1.6.0 (101 atoms): 431 s on 8 vCPUs (Intel Xeon).", "search for a cluster's structures on the learned potential PET-OMat-S v1.0.0 (101 atoms): 483 s on 8 vCPUs (Intel Xeon).", "r²SCAN+rVV10 points of a first look at a cluster, in the DFT code, 9 runs (101 atoms): 101 to 256 s each on 8 vCPUs (AMD EPYC, AMD EPYC 9755, Intel Xeon).", "r²SCAN+rVV10 points of a first look at a cluster (first steps chosen on PET-MAD-S v1.6.0, corrected to them), in the DFT code, 7 runs (101 atoms): 151 to 232 s each on 8 vCPUs (AMD EPYC, Intel Xeon).", "r²SCAN+rVV10 points of a first look at a cluster (first steps chosen on PET-OMat-S v1.0.0, corrected to them), in the DFT code, 6 runs (101 atoms): 112 to 371 s each on 8 vCPUs (AMD EPYC 9755, Intel Xeon).", "r²SCAN+rVV10 points that relax a cluster, in the DFT code (101 atoms): 93 s on 8 vCPUs (AMD EPYC 9755).", "r²SCAN+rVV10 points that relax a cluster (first steps chosen on PET-OMat-S v1.0.0, corrected to them), in the DFT code, 2 runs (101 atoms): 169 to 271 s each on 8 vCPUs (AMD EPYC, Intel Xeon).", "r²SCAN+rVV10 points that relax a cluster (first steps chosen on PET-MAD-S v1.6.0, corrected to them), in the DFT code, 4 runs (101 atoms): 332 to 1,141 s each on 8 vCPUs (AMD EPYC 9755, Intel Xeon).", "r²SCAN+rVV10 points that relax a cluster, with the search for lower states (first steps chosen on PET-MAD-S v1.6.0, corrected to them), in the DFT code, 2 runs (101 atoms): 947 to 1,018 s each on 16 vCPUs (Intel Xeon).", "r²SCAN+rVV10 points that relax a cluster, with the search for lower states (first steps chosen on PET-OMat-S v1.0.0, corrected to them), in the DFT code (101 atoms): 1,394 s on 16 vCPUs (Intel Xeon).", "PBEsol points that relax a cluster, with the search for lower states (first steps chosen on PET-MAD-S v1.6.0, corrected to them), in the DFT code, 2 runs (101 atoms): 736 to 749 s each on 16 vCPUs (AMD EPYC 9755, Intel Xeon 6975P-C).", "rev-vdW-DF2 points that relax a cluster, with the search for lower states (first steps chosen on PET-MAD-S v1.6.0, corrected to them), in the DFT code, 2 runs (101 atoms): 503 to 954 s each on 16 vCPUs (AMD EPYC, Intel Xeon 6975P-C).", "r²SCAN+rVV10 single points of a cluster lifted off its slab, with the search for lower states, in the DFT code, 2 runs (5 atoms): 426 to 1,419 s each on 8 vCPUs (AMD EPYC 9755, Intel Xeon)."]}